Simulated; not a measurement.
{"formula": "HSCl7", "space_group": "P-1", "property": "effective masses", "method": {"name": "r²SCAN+rVV10 without spin–orbit coupling or phonons, as the bare bands' conductivity masses, averaged over each edge's carriers at 300 K", "program": "The DFT code and BoltzTraP2 26.3.1"}, "notes": ["A carrier's mass is the harmonic mean over directions.", "The distance to the next band is the least at one k-point, among the states within 0.1 eV of the edge.", "Coordinates of k are in the reciprocal axes of the conventional cell.", "The remaining notes are on the crystal's structure and ground state.", "DFT overbinds the Cl₃⁻ ion. In our test of the free ion, Cl⁻ and Cl₂ bind by 1.07 eV in CCSD(T), but by 1.50 in r²SCAN and 1.29 in HSE06. So a crystal that holds it can seem more stable than it is, by about that difference for each ion. In our tests on three salts of Br₃⁻ and I₃⁻, which are measured from the solid halogens, r²SCAN and HSE06 differed by under 0.1 eV, against 0.6 to 0.7 for those of F₃⁻.", "In a crystal of molecules, the gap in r²SCAN+rVV10 was typically 35 to 45% narrower than by G₀W₀ in our tests."], "caution": "Some of these results are doubtful; see the notes after them.", "values": {"electron_mass_mₑ": 1.2, "electron_masses_by_direction_mₑ": {"at 3° from [1−10]": 0.97, "at 6° from [11−1]": 1.1, "at 13° from [111]": 1.8}, "electron_density_of_states_mass_mₑ": 1.3, "effective_density_of_conduction_states_at_300_K_per_cm3": 3.8e+19, "conduction_bottom_at": "zone-boundary point k = (0.5, 0.5, −0.5)", "distance_to_the_next_conduction_band_eV": 0.04, "hole_mass_mₑ": 4.9, "hole_masses_by_direction_mₑ": {"at 2° from a": 1.9, "at 18° from [01−1]": 18, "at 21° from [011]": 29}, "hole_density_of_states_mass_mₑ": 7.4, "effective_density_of_valence_states_at_300_K_per_cm3": 5.1e+20, "valence_top_at": "zone-boundary point k = (0.5, 0, 0)", "distance_to_the_next_valence_band_eV": 0.04}, "structure": {"cell": {"a": 7.781, "b": 7.91, "c": 7.946, "alpha": 96.3, "beta": 102.23, "gamma": 91.4}, "sites": [["H", "2i", 0.1667, 0.3246, 0.0415], ["S", "2i", 0.3154, 0.7348, 0.279], ["Cl", "2i", 0.0676, 0.2694, 0.7952], ["Cl", "2i", 0.1597, 0.9766, 0.8415], ["Cl", "2i", 0.2453, 0.7259, 0.8878], ["Cl", "2i", 0.2468, 0.3539, 0.2109], ["Cl", "2i", 0.3099, 0.9891, 0.2858], ["Cl", "2i", 0.3094, 0.7028, 0.527], ["Cl", "2i", 0.4251, 0.2968, 0.7217]], "relaxed_in": "r²SCAN+rVV10", "starting_structure": "a guess, made by putting other elements into another crystal's structure, and relaxing or resizing it with learned potentials"}, "ground_state": {"method": "r²SCAN+rVV10", "program": "dft", "energy_above_hull_meV_per_atom": 16, "magnetic_order": "none"}, "notes_on_the_results": {"on_the_method": {"known_error": "We have no test on crystals of molecules or on bands as narrow as its holes', whose masses depend strongly on the functional, and whose real carriers often hop as small polarons."}}, "run_times": {"this_property": ["r²SCAN+rVV10 single point with band energies, 5 runs (18 atoms, 3×3×3 k-mesh): from 10 s (bands at 62 k-points) to 49 s (bands at 320 k-points) on 16 vCPUs (Intel Xeon), summing to 2.2 min.", "BoltzTraP2, band interpolation and Boltzmann transport (18 atoms, 10 bands, 603 irreducible k-points): 11 s on 4 vCPUs (Intel Xeon).", "Together these used 37 vCPU-minutes."]}}